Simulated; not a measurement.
{"formula": "Zr5SiSb2", "space_group": "I4/mcm", "property": "Bader charges", "method": {"name": "r²SCAN, with Bader's analysis of the density", "program": "our DFT code", "known_error": "In our tests on over 100 crystals, our DFT code's and VASP's mean charges of an element differed by 0.01 e in the median, and by about 0.3 e at most, in perchlorates, where our DFT code's match a calculation with all the electrons."}, "notes": ["Sites are numbered by element in the order of the structure's list, and are given only where an element's atoms differ by 0.05 e or more.", "A Bader charge is not an oxidation state: in a salt it's usually smaller, and in an alloy it also counts how the atoms share the space.", "Our own script averages the atoms' charges, and gives any maximum of the density on a bond between two like atoms of a non-metal or metalloid to those atoms.", "Electrons between the atoms, as in an electride, count as an atom's unless the density has a maximum there.", "The values leave out spin–orbit coupling."], "values": {"mean_charges_e": {"Zr": 1.02, "Si": -1.7, "Sb": -1.71}, "charges_of_unlike_sites_e": {"Zr1": 0.8, "Zr2": 1.08}, "mean_basin_volumes_Å3": {"Zr": 17.2, "Si": 21.6, "Sb": 30.1}}, "structure": {"cell": {"a": 11.082, "c": 5.47}, "sites": [["Zr", "4b", 0, 0.5, 0.25], ["Zr", "16k", 0.0745, 0.2078, 0], ["Si", "4a", 0, 0, 0.25], ["Sb", "8h", 0.1639, 0.6639, 0]], "relaxed_in": "r²SCAN", "starting_structure": "a guess, made by putting other elements into another crystal's structure, and relaxing or resizing it with learned potentials"}, "ground_state": {"method": "r²SCAN", "program": "our DFT code", "energy_above_hull_meV_per_atom": 0, "magnetic_order": "none"}, "run_times": {"this_property": ["Our DFT code, r²SCAN single point with Bader charges (16 atoms, 320 k-points): 13 s on 16 vCPUs (AMD EPYC)."]}}